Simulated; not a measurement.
{"material": "I4₁md NbAs(001) on R-3m Al₄C₃(0001)", "family": "metals on semiconductors and insulators", "design": {"substrate": "Al4C3", "film": "NbAs", "fit": 1}, "method": "One abrupt interface between two stoichiometric slabs in vacuum, at 0 K, with the film strained to the substrate. The bulk runs that line the slabs up are on that build too, but HSE06's edges are from an earlier one, and keep the places that they have there against the middle of r²SCAN+rVV10's gap. Indices are on the axes of each space group's standard setting. Each crystal was relaxed beforehand in r²SCAN+rVV10 in VASP. The learned potential PET-MAD ranked its faces and endings, and with D3 chose the arrangement, and but for magnetic metals and some other magnets set the film's thinning and inner displacements and each slab's far face, which DFT holds as they are. On earlier builds of our DFT code (PAW, 480 eV, dipole correction), r²SCAN+rVV10 first relaxed up to 6 Å on each side of the interface, and the same atoms of each slab alone, for up to three pairs of endings. The reported pair is the one that then had the highest work of separation less the cost of its two cuts, which is the potential's less what the bare slabs gain in DFT. The (001) of NbAs is cut with its metal outermost. Wherever its bare slab's outer plane isn't yet wholly of As, the method starts that slab again with its outer bilayer slid and turned over, so that each Nb lies over an atom of As in the next bilayer, and each As over one of Nb. The film is then joined to the substrate again. PET-MAD, with D3, tries 48 placings of the two relaxed slabs as rigid bodies, and r²SCAN+rVV10 relaxes the best. That cell ends 0.27 J/m² below the first, so it's reported, and its positions from the learned potential are that placing's. In the reported joined cell, NbAs's outer plane is wholly of As. The other bare slab is the search's own, and may not be its lowest. Band edges are those of the unstrained bulk crystals in HSE06, plus any spin–orbit shift, lined up by the atoms' potentials in each slab's middle, and followed to the interface along any field there.", "check_against_measurements": {"summary": "The barriers were compared with published measurements on 249 pairs, whatever face was measured and with a pair's two barriers related by its measured gap, and were 0.45 eV off for electrons and 0.53 for holes (root mean square), with the largest misses on wide gaps. Their differences between two substrates under one metal beat predicting none, though for electrons only narrowly without the gaps of over 5 eV, but those between two metals on one substrate didn't: they were 0.44 eV off against 0.38, though 70% of those measured at 0.2 eV or more had the right sign. The works were compared with those of 62 pairs, mostly from liquid drops on ceramics or glass and then raised by 28% (the median by which the solid metals' calculated surface energies exceed their liquids' measured surface tensions), and were 0.76 J/m² too high on average, most of all on nitrides, SiC and diamond, and their differences were worse than predicting none (1.04 against 0.54 J/m²). The dipole is unchecked. Where two metals' barriers were calculated to differ by 0.65 eV or more, the measured difference was typically a third of that, so a ranking of metals is the calculation's, and may not hold in real contacts. The 25 electron barriers that were calculated at 0.6 eV or less, with 1.5 eV or more for holes, were 0.5 eV too low on average. About a fifth of the library was added after this comparison: most of its magnets, ordered alloys and semimetals, every crystal of over 24 atoms, and those with Pr, Nd or a noble gas. Eleven electron barriers with those metals, seven of them Cr's, were then 0.77 eV off, or 0.43 without Cr on BN, which was 2.2 eV too low. Three more were stopped unfinished.", "properties": {"electron barrier": {"bar": "missed, with an error in a change of substrate of 0.63 eV, against a bar of 0.40 and 1.31 for predicting no change", "least_change_taken_as_resolved": "0.65 eV"}, "hole barrier": {"bar": "missed, with an error in a change of substrate of 0.80 eV, against a bar of 0.40 and 1.71 for predicting no change", "least_change_taken_as_resolved": "0.8 eV"}}, "failed": {"a barrier's change between two metals on one substrate": "an error of 0.44 eV, against a bar of 0.40 and 0.38 for predicting no change", "work of separation": "an error in a change of 1.04 J/m², against a bar of 0.45 and 0.54 for predicting no change"}}, "known_limit": "Against measurements of liquid metals on crystals with a gap, this method's works of separation did worse than predicting no change. They are those of ideal, clean faces, and can be many times the measured ones, above all on diamond, SiC and nitrides. Our DFT code often warns that a k-mesh, which is shifted off Γ, lacks the crystal's symmetry. For 107 bulk crystals with that warning, the HSE06 gaps were within 0.1 eV of VASP's. Its effect on the slabs is untested.", "warnings": ["Nothing tests how far the two crystals would react in time, or whether this interface could be grown. Other faces, endings or oxygen contents can give very different values."], "caution": "Some of these results are doubtful; see the notes after them.", "substrate": {"formula": "Al4C3", "space_group": "R-3m", "lattice_lengths_A": [3.33, 3.33, 24.898], "face": "(0001)", "cells_in_the_ending": 1, "outer_planes_before_relaxing": "Al, C at 0.3 Å, Al at 2.2 Å", "on_the_relaxed_bare_face": "each element's outermost atom lies at a depth of 0.0 Å for Al and 0.2 Å for C", "hse06_gap_eV": 2.14, "r2scan_rvv10_gap_without_spin_orbit_coupling_eV": 1.68, "spin_orbit_coupling_included": false, "bare_ionisation_energy_eV": 4.64, "bare_electron_affinity_eV": 2.5}, "film": {"formula": "NbAs", "space_group": "I4_1md", "lattice_lengths_A": [3.454, 3.454, 11.718], "face": "(001)", "cells_in_the_ending": 1, "outer_planes_before_relaxing": "Nb, As at 1.0 Å, Nb at 2.9 Å", "on_the_relaxed_bare_face": "each element's outermost atom lies at a depth of 0.0 Å for As and 1.0 Å for Nb", "note": "The lattice lengths are the unstrained crystal's, and the bare levels the strained film's.", "bare_work_function_eV": 4.42}, "fit": "5 cells of NbAs(001) on 6 of Al₄C₃(0001), with [010] along [1-210], in 57.6 Å² and 166 atoms; the film is strained by +0.2% and −3.6% in the plane and +1.9% along its normal", "values": {"electron_barrier_eV": 1.59, "hole_barrier_eV": 0.55, "work_of_separation_J_per_m2": 0.53, "shortest_distance_across_A": 2.95, "interface_dipole_eV": 0.33}, "standard_errors": {}, "definitions": {"electron_barrier_eV": "The substrate's conduction edge less the Fermi level.", "hole_barrier_eV": "The Fermi level less the substrate's valence edge.", "work_of_separation_J_per_m2": "The energy to part the interface into two relaxed slabs, with the film still strained.", "shortest_distance_across_A": "The shortest distance between an atom of the substrate and one of the film.", "interface_dipole_eV": "How far joining raises the film's levels against the substrate's, from where a common vacuum level puts them."}, "search": ["the learned potential PET-MAD, with D3's dispersion, relaxed 32 placings, and has a work of separation of 2.39 J/m² for the first joined cell, against its own bare slabs", "Al₄C₃ ends, before relaxing and in one cell of its face, in Al, C at 0.3 Å, Al at 2.2 Å", "NbAs ends, before relaxing and in one cell of its face, in Nb, As at 1.0 Å, Nb at 2.9 Å"], "other_endings": [], "bonding": "shortest distance across 2.95 Å (As–Al, the film's atom first); contacts within 1.17 times their covalent radii and 0.7 Å of both atoms' shortest: none", "structure": {"cell_A": [[3.33, 0.0, 0.0], [0.0, 17.305, 0.0], [0.0, 0.0, 50.4]], "symbols": "Al C Al C Al C Al Al C Al C Al C Al Al C Al C Al C Al Al C Al C Al C Al Al C Al C Al C Al Al C Al C Al C Al Al C Al C Al C Al Al C Al C Al C Al Al C Al C Al C Al Al C Al C Al C Al Al C Al C Al C Al Al C Al C Al C Al Al C Al C Al C Al Al C Al C Al C Al Al C Al C Al C Al Al C Al C Al C Al Al C Al C Al C Al Al C Al C Al C Al As Nb As Nb As Nb As Nb As Nb As Nb As Nb As Nb As Nb As Nb As Nb As Nb As Nb As Nb As Nb As Nb As Nb As Nb As Nb As Nb", "substrate_atoms": 126, "positions_from_the_learned_potential_A": [[3.33, 1.92, 7.41], [3.33, 17.3, 7.65], [0.0, 17.3, 9.59], [3.33, 1.92, 10.6], [1.67, 0.96, 11.58], [1.67, 0.96, 13.49], [3.33, 1.92, 13.82], [1.67, 0.96, 15.64], [0.0, 1.92, 15.98], [0.0, 1.92, 17.89], [1.67, 0.96, 18.88], [1.67, 2.88, 19.87], [1.67, 2.88, 21.79], [1.67, 0.96, 22.12], [3.33, 0.0, 23.94], [1.67, 0.96, 24.28], [1.66, 0.96, 26.19], [3.33, 0.0, 27.18], [3.33, 1.92, 28.18], [3.33, 1.92, 30.12], [1.66, 2.89, 30.34], [1.66, 4.8, 7.41], [1.66, 2.88, 7.65], [1.67, 2.88, 9.59], [1.67, 4.8, 10.6], [0.0, 3.84, 11.58], [3.33, 3.85, 13.49], [1.67, 4.81, 13.82], [3.33, 3.85, 15.64], [1.67, 4.81, 15.98], [1.67, 4.81, 17.89], [3.33, 3.85, 18.88], [3.33, 5.77, 19.87], [3.33, 5.77, 21.79], [3.33, 3.85, 22.12], [1.67, 2.88, 23.94], [0.0, 3.85, 24.28], [3.33, 3.85, 26.19], [1.66, 2.89, 27.18], [1.66, 4.81, 28.18], [1.66, 4.81, 30.12], [3.33, 5.77, 30.34], [3.33, 7.69, 7.41], [3.33, 5.76, 7.65], [0.0, 5.76, 9.59], [3.33, 7.69, 10.6], [1.67, 6.73, 11.58], [1.67, 6.73, 13.49], [3.33, 7.69, 13.82], [1.67, 6.73, 15.64], [0.0, 7.69, 15.98], [0.0, 7.69, 17.89], [1.67, 6.73, 18.88], [1.67, 8.65, 19.87], [1.67, 8.65, 21.79], [1.67, 6.73, 22.12], [3.33, 5.77, 23.94], [1.67, 6.73, 24.28], [1.66, 6.73, 26.19], [3.33, 5.77, 27.18], [3.33, 7.69, 28.18], [3.33, 7.69, 30.12], [1.66, 8.65, 30.34], [1.66, 10.57, 7.41], [1.66, 8.65, 7.65], [1.67, 8.65, 9.59], [1.67, 10.57, 10.6], [0.0, 9.61, 11.58], [3.33, 9.61, 13.49], [1.67, 10.58, 13.82], [3.33, 9.61, 15.64], [1.67, 10.58, 15.98], [1.67, 10.58, 17.89], [3.33, 9.61, 18.88], [3.33, 11.54, 19.87], [3.33, 11.54, 21.79], [3.33, 9.61, 22.12], [1.67, 8.65, 23.94], [0.0, 9.61, 24.28], [3.33, 9.62, 26.19], [1.66, 8.65, 27.18], [1.66, 10.58, 28.18], [1.66, 10.58, 30.12], [3.33, 11.54, 30.34], [3.33, 13.46, 7.41], [3.33, 11.53, 7.65], [0.0, 11.53, 9.59], [3.33, 13.46, 10.6], [1.67, 12.49, 11.58], [1.67, 12.5, 13.49], [3.33, 13.46, 13.82], [1.67, 12.5, 15.64], [0.0, 13.46, 15.98], [0.0, 13.46, 17.89], [1.67, 12.5, 18.88], [1.67, 14.42, 19.87], [1.67, 14.42, 21.79], [1.67, 12.5, 22.12], [3.33, 11.54, 23.94], [1.67, 12.5, 24.28], [1.66, 12.5, 26.19], [3.33, 11.54, 27.18], [3.33, 13.46, 28.18], [3.33, 13.46, 30.12], [1.66, 14.42, 30.34], [1.66, 16.34, 7.41], [1.66, 14.42, 7.65], [1.67, 14.42, 9.59], [1.67, 16.34, 10.6], [0.0, 15.38, 11.58], [3.33, 15.38, 13.49], [1.67, 16.34, 13.82], [3.33, 15.38, 15.64], [1.67, 16.34, 15.98], [1.67, 16.34, 17.89], [3.33, 15.38, 18.88], [3.33, 0.0, 19.87], [3.33, 0.0, 21.79], [3.33, 15.38, 22.12], [1.67, 14.42, 23.94], [0.0, 15.38, 24.28], [3.33, 15.38, 26.19], [1.66, 14.42, 27.18], [1.66, 16.35, 28.18], [1.66, 16.35, 30.12], [3.33, 0.0, 30.34], [2.43, 1.32, 42.99], [0.76, 3.05, 42.01], [0.77, 1.32, 40.03], [2.43, 3.05, 39.03], [0.77, 3.05, 37.06], [2.43, 1.32, 36.07], [2.43, 11.7, 33.25], [0.77, 9.97, 34.29], [2.43, 15.16, 42.99], [0.76, 16.89, 42.01], [0.77, 15.16, 40.03], [2.43, 16.89, 39.03], [0.77, 16.89, 37.06], [2.43, 15.16, 36.07], [2.43, 8.24, 33.25], [0.77, 13.43, 34.29], [2.43, 11.7, 42.99], [0.76, 13.43, 42.01], [0.77, 11.7, 40.03], [2.43, 13.43, 39.03], [0.77, 13.43, 37.06], [2.43, 11.7, 36.07], [2.43, 15.16, 33.25], [0.77, 6.51, 34.29], [2.43, 8.24, 42.99], [0.76, 9.97, 42.01], [0.77, 8.24, 40.03], [2.43, 9.97, 39.03], [0.77, 9.97, 37.06], [2.43, 8.24, 36.07], [2.43, 4.78, 33.25], [0.77, 3.05, 34.29], [2.43, 4.78, 42.99], [0.76, 6.51, 42.01], [0.77, 4.78, 40.03], [2.43, 6.51, 39.03], [0.77, 6.51, 37.06], [2.43, 4.78, 36.07], [2.43, 1.32, 33.25], [0.77, 16.89, 34.29]], "relaxed_positions_A": [[3.33, 1.92, 7.41], [3.33, 17.3, 7.65], [0.0, 17.3, 9.59], [3.33, 1.92, 10.6], [1.67, 0.96, 11.58], [1.67, 0.96, 13.49], [3.33, 1.92, 13.82], [1.67, 0.96, 15.64], [0.0, 1.92, 15.98], [0.0, 1.92, 17.89], [1.67, 0.96, 18.88], [1.67, 2.88, 19.87], [1.67, 2.88, 21.79], [1.67, 0.96, 22.12], [3.33, 0.0, 23.94], [1.67, 0.96, 24.28], [1.67, 0.96, 26.19], [3.33, -0.0, 27.18], [3.33, 1.92, 28.16], [3.34, 1.93, 30.09], [1.67, 2.89, 30.35], [1.66, 4.8, 7.41], [1.66, 2.88, 7.65], [1.67, 2.88, 9.59], [1.67, 4.8, 10.6], [0.0, 3.84, 11.58], [3.33, 3.85, 13.49], [1.67, 4.81, 13.82], [3.33, 3.85, 15.64], [1.67, 4.81, 15.98], [1.67, 4.81, 17.89], [3.33, 3.85, 18.88], [3.33, 5.77, 19.87], [3.33, 5.77, 21.79], [3.33, 3.85, 22.12], [1.67, 2.88, 23.94], [0.0, 3.85, 24.28], [3.33, 3.85, 26.19], [1.67, 2.88, 27.17], [1.66, 4.81, 28.17], [1.65, 4.81, 30.1], [3.32, 5.76, 30.38], [3.33, 7.69, 7.41], [3.33, 5.76, 7.65], [0.0, 5.76, 9.59], [3.33, 7.69, 10.6], [1.67, 6.73, 11.58], [1.67, 6.73, 13.49], [3.33, 7.69, 13.82], [1.67, 6.73, 15.64], [0.0, 7.69, 15.98], [0.0, 7.69, 17.89], [1.67, 6.73, 18.88], [1.67, 8.65, 19.87], [1.67, 8.65, 21.79], [1.67, 6.73, 22.12], [3.33, 5.77, 23.94], [1.67, 6.73, 24.28], [1.67, 6.74, 26.19], [3.33, 5.77, 27.17], [3.33, 7.7, 28.19], [3.35, 7.68, 30.12], [1.68, 8.65, 30.43], [1.66, 10.57, 7.41], [1.66, 8.65, 7.65], [1.67, 8.65, 9.59], [1.67, 10.57, 10.6], [0.0, 9.61, 11.58], [3.33, 9.61, 13.49], [1.67, 10.58, 13.82], [3.33, 9.61, 15.64], [1.67, 10.58, 15.98], [1.67, 10.58, 17.89], [3.33, 9.61, 18.88], [3.33, 11.54, 19.87], [3.33, 11.54, 21.79], [3.33, 9.61, 22.12], [1.67, 8.65, 23.94], [0.0, 9.61, 24.28], [3.33, 9.62, 26.2], [1.67, 8.65, 27.18], [1.65, 10.57, 28.2], [1.64, 10.57, 30.13], [3.3, 11.54, 30.43], [3.33, 13.46, 7.41], [3.33, 11.53, 7.65], [0.0, 11.53, 9.59], [3.33, 13.46, 10.6], [1.67, 12.49, 11.58], [1.67, 12.5, 13.49], [3.33, 13.46, 13.82], [1.67, 12.5, 15.64], [0.0, 13.46, 15.98], [0.0, 13.46, 17.89], [1.67, 12.5, 18.88], [1.67, 14.42, 19.87], [1.67, 14.42, 21.79], [1.67, 12.5, 22.12], [3.33, 11.54, 23.94], [1.67, 12.5, 24.28], [1.67, 12.5, 26.2], [3.33, 11.54, 27.19], [3.34, 13.46, 28.2], [3.35, 13.47, 30.14], [1.68, 14.43, 30.42], [1.66, 16.34, 7.41], [1.66, 14.42, 7.65], [1.67, 14.42, 9.59], [1.67, 16.34, 10.6], [0.0, 15.38, 11.58], [3.33, 15.38, 13.49], [1.67, 16.34, 13.82], [3.33, 15.38, 15.64], [1.67, 16.34, 15.98], [1.67, 16.34, 17.89], [3.33, 15.38, 18.88], [3.33, 0.0, 19.87], [3.33, 0.0, 21.79], [3.33, 15.38, 22.12], [1.67, 14.42, 23.94], [0.0, 15.38, 24.28], [3.33, 15.38, 26.19], [1.67, 14.42, 27.18], [1.66, 16.34, 28.18], [1.65, 16.36, 30.12], [3.32, 0.01, 30.37], [2.43, 1.32, 43.01], [0.77, 3.05, 42.03], [0.77, 1.32, 40.04], [2.44, 3.05, 39.05], [0.77, 3.05, 37.08], [2.44, 1.32, 36.09], [2.45, 11.7, 33.26], [0.77, 9.97, 34.31], [2.43, 15.16, 43.01], [0.77, 16.89, 42.03], [0.77, 15.16, 40.04], [2.44, 16.89, 39.05], [0.77, 16.89, 37.08], [2.44, 15.17, 36.08], [2.42, 8.25, 33.25], [0.79, 13.42, 34.31], [2.43, 11.7, 43.01], [0.77, 13.43, 42.03], [0.77, 11.7, 40.04], [2.44, 13.43, 39.05], [0.77, 13.43, 37.08], [2.44, 11.7, 36.08], [2.44, 15.15, 33.26], [0.77, 6.52, 34.31], [2.43, 8.24, 43.01], [0.77, 9.97, 42.03], [0.77, 8.24, 40.04], [2.44, 9.97, 39.05], [0.77, 9.97, 37.08], [2.44, 8.23, 36.08], [2.46, 4.79, 33.26], [0.79, 3.05, 34.31], [2.43, 4.78, 43.01], [0.77, 6.51, 42.03], [0.77, 4.78, 40.04], [2.44, 6.51, 39.05], [0.77, 6.51, 37.08], [2.44, 4.78, 36.09], [2.43, 1.31, 33.26], [0.75, 16.88, 34.31]], "largest_force_eV_per_A": 0.022}, "notes_on_the_results": {"warnings": ["The joined cell has rearranged, moving an atom of Nb in NbAs by 2.1 Å, and another search could end elsewhere.", "Alone, the slab of NbAs has rearranged, moving an atom of Nb by 2.1 Å, much as in the joined cell. Its bare levels are that slab's, and the work is measured against it.", "The new slab is one more start, and not a search of the face's reconstructions, and the second joined cell is one more placing. A lower joined cell would have a higher work, and could have another line-up and dipole. The comparison with measurements had each search's own bare slabs and joined cell, so it doesn't test a work that is found this way."]}, "run_times": ["structure search with the learned potential PET-MAD and D3 (166 atoms): 472 s on 16 vCPUs (AMD EPYC).", "r²SCAN+rVV10 potentials and edges of a bulk crystal in our DFT code (7 atoms): 5 s on 16 vCPUs (AMD EPYC).", "HSE06 band edges of a bulk crystal in our DFT code (7 atoms): 17 s on 16 vCPUs (AMD EPYC).", "r²SCAN+rVV10 relaxation of a slab in our DFT code, 3 runs (40 to 166 atoms): 47 to 445 s each on 16 vCPUs (AMD EPYC).", "r²SCAN+rVV10 single point of a slab in our DFT code, 3 runs (40 to 166 atoms): 23 to 265 s each on 16 vCPUs (AMD EPYC, Intel Xeon).", "r²SCAN+rVV10 single point of a slab in our DFT code, 2 runs (166 atoms): 116 to 192 s each on 16 vCPUs (AMD EPYC).", "r²SCAN+rVV10 single point of a slab in our DFT code, 3 runs (40 to 126 atoms): 35 to 58 s each on 8 vCPUs (AMD EPYC, Intel Xeon).", "potentials and band edges of a bulk crystal in our DFT code, in r²SCAN+rVV10 (7 atoms): 3 s on 16 vCPUs (Intel Xeon).", "r²SCAN+rVV10 relaxation of a slab in our DFT code (40 atoms): 166 s on 8 vCPUs (Intel Xeon).", "search of a film's placings with the learned potential PET-MAD and D3 (166 atoms): 77 s on 16 vCPUs (Intel Xeon).", "r²SCAN+rVV10 relaxation of a slab in our DFT code (166 atoms): 611 s on 16 vCPUs (Intel Xeon).", "HSE06 band edges of Al₄C₃, at listed points and over the zone, in our DFT code (7 atoms): 10 s on 16 vCPUs (AMD EPYC)."]}